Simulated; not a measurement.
{"material": "Fd-3m Ge(111) on P-3m1 SrMg₂Sb₂(0001)", "family": "junctions of semiconductors and insulators", "design": {"substrate": "SrMg2Sb2", "film": "Ge", "fit": 1}, "method": "One abrupt interface between two stoichiometric slabs in vacuum, at 0 K, with the film strained to the substrate. Indices are on the axes of each space group's standard setting. Each crystal was relaxed beforehand in r²SCAN+rVV10 in VASP. The learned potential PET-MAD ranked its faces and endings, and with D3 chose the arrangement, and but for magnetic metals and some other magnets set the film's thinning and inner displacements and each slab's far face, which DFT holds as they are. r²SCAN+rVV10 in our DFT code (PAW, 480 eV, dipole correction) relaxed up to 6 Å on each side of the interface, and the same atoms of each slab alone, for up to three pairs of endings. The values are those of the pair with the highest work of separation less the cost of its two cuts, which is the potential's less what the bare slabs gain in DFT. Band edges are those of the unstrained bulk crystals in HSE06, plus any spin–orbit shift from r²SCAN in VASP, lined up by the atoms' potentials in each slab's middle, and followed to the interface along any field there.", "check_against_measurements": {"summary": "The valence offsets were compared with published measurements on 103 pairs, whatever face was measured, and the conduction offsets on 40, many of them derived from measured gaps. They were 0.91 and 0.93 eV off (root mean square). Half of the valence offsets were within 0.38 eV, but 19 missed by over 1 eV, and the worst by 3.9 eV. Sorted afterwards, those with a face that is said to be made neutral by a partly filled plane, or with a warning of a field, did no better than predicting no change, and those with a gap of over 6 eV were about 1.2 eV off. The work and the dipole are unchecked. About a fifth of the library was added after this comparison: most of its magnets, ordered alloys and semimetals, every crystal of over 24 atoms, and those with Pr, Nd or a noble gas.", "properties": {"valence offset": {"bar": "missed, with a mean error in a change of 0.92 eV, against a bar of 0.35 and 1.76 for predicting no change", "least_change_taken_as_resolved": "0.95 eV"}, "conduction offset": {"bar": "missed, with a mean error in a change of 0.70 eV, against a bar of 0.35 and 1.42 for predicting no change", "least_change_taken_as_resolved": "0.95 eV"}}}, "known_limit": "Our DFT code often warns that a k-mesh, which is shifted off Γ, lacks the crystal's symmetry. For 107 bulk crystals with that warning, the HSE06 gaps were within 0.1 eV of VASP's. Its effect on the slabs is untested.", "warnings": ["Nothing tests how far the two crystals would react in time, or whether this interface could be grown. Other faces, endings or oxygen contents can give very different values."], "caution": "Some of these results are doubtful; see the notes after them.", "substrate": {"formula": "SrMg2Sb2", "space_group": "P-3m1", "lattice_lengths_A": [4.714, 4.714, 7.824], "face": "(0001)", "cells_in_the_ending": 1, "outer_planes_before_relaxing": "Mg, Sb at 0.9 Å, Sr at 2.9 Å", "on_the_relaxed_bare_face": "each element's outermost atom lies at a depth of 0.0 Å for Mg, 0.6 Å for Sb and 2.7 Å for Sr", "hse06_gap_eV": 1.29, "r2scan_rvv10_gap_without_spin_orbit_coupling_eV": 1.3, "spin_orbit_coupling_included": true, "bare_ionisation_energy_eV": 4.08, "bare_electron_affinity_eV": 2.78}, "film": {"formula": "Ge", "space_group": "Fd-3m", "lattice_lengths_A": [5.658, 5.658, 5.658], "face": "(111)", "cells_in_the_ending": 1, "outer_planes_before_relaxing": "Ge, Ge at 0.8 Å", "note": "The lattice lengths are the unstrained crystal's, and the bare levels the strained film's.", "hse06_gap_eV": 0.67, "r2scan_rvv10_gap_without_spin_orbit_coupling_eV": 0.44, "spin_orbit_coupling_included": true, "bare_ionisation_energy_eV": 4.88, "bare_electron_affinity_eV": 4.21}, "fit": "4 cells of Ge(111) on 3 of SrMg₂Sb₂(0001), with [1-10] along [1-100], in 57.7 Å² and 105 atoms; the film is strained by +2.0% and +2.0% in the plane and −0.9% along its normal", "values": {"valence_offset_eV": 0.28, "conduction_offset_eV": -0.34, "work_of_separation_J_per_m2": 1.08, "shortest_distance_across_A": 2.68, "interface_dipole_eV": 1.08, "alignment": "straddling (type I), with the lower conduction edge in Ge and the higher valence edge in Ge"}, "standard_errors": {}, "definitions": {"valence_offset_eV": "The film's valence edge less the substrate's.", "conduction_offset_eV": "The film's conduction edge less the substrate's.", "work_of_separation_J_per_m2": "The energy to part the interface into two relaxed slabs, with the film still strained.", "shortest_distance_across_A": "The shortest distance between an atom of the substrate and one of the film.", "interface_dipole_eV": "How far joining raises the film's levels against the substrate's, from where a common vacuum level puts them."}, "search": ["the learned potential PET-MAD, with D3's dispersion, relaxed 32 placings, and has a work of separation of 1.15 J/m² for this one", "SrMg₂Sb₂ ends, before relaxing and in one cell of its face, in Mg, Sb at 0.9 Å, Sr at 2.9 Å", "Ge ends, before relaxing and in one cell of its face, in Ge, Ge at 0.8 Å", "the far face of Ge, away from the interface, is capped with hydrogen, which the count of atoms includes"], "other_endings": [], "bonding": "shortest distance across 2.68 Å (Ge–Mg, the film's atom first); contacts within 1.17 times their covalent radii and 0.7 Å of both atoms' shortest: Ge–Mg 5.2 per nm² at 2.68–2.73 Å, Ge–Sb 1.7 per nm² at 2.75 Å", "structure": {"cell_A": [[0.0, 8.164, 0.0], [-7.07, -4.082, 0.0], [0.0, 0.0, 60.48]], "symbols": "Mg Sb Sr Sb Mg Mg Sb Sr Sb Mg Mg Sb Sr Sb Mg Mg Sb Sr Sb Mg Mg Sb Sr Sb Mg Mg Sb Sr Sb Mg Mg Sb Sr Sb Mg Mg Sb Sr Sb Mg Mg Sb Sr Sb Mg Ge Ge Ge Ge Ge Ge Ge Ge Ge Ge Ge Ge Ge Ge H Ge Ge Ge Ge Ge Ge Ge Ge Ge Ge Ge Ge Ge Ge H Ge Ge Ge Ge Ge Ge Ge Ge Ge Ge Ge Ge Ge Ge H Ge Ge Ge Ge Ge Ge Ge Ge Ge Ge Ge Ge Ge Ge H", "substrate_atoms": 45, "positions_from_the_learned_potential_A": [[-2.36, 1.36, 7.52], [-4.72, 2.72, 8.08], [-4.71, 0.0, 10.18], [-2.36, 1.36, 12.17], [-4.71, 2.72, 13.07], [-2.36, 1.36, 15.07], [-4.71, 2.72, 15.97], [-4.71, 0.0, 17.98], [-2.36, 1.36, 20.0], [-4.71, 2.72, 20.89], [-2.36, 1.36, 22.9], [-4.71, 2.72, 23.79], [-4.74, -0.01, 25.83], [-2.36, 1.35, 27.54], [-4.48, 2.82, 28.69], [-4.72, -2.72, 7.52], [-0.0, 2.72, 8.08], [-7.07, -4.08, 10.18], [-4.71, -2.72, 12.17], [-0.0, 2.72, 13.07], [-4.71, -2.72, 15.07], [-0.0, 2.72, 15.97], [0.0, 0.0, 17.98], [-4.71, -2.72, 20.0], [-0.0, 2.72, 20.89], [-4.71, -2.72, 22.9], [-0.0, 2.72, 23.79], [-7.05, 4.06, 25.83], [-4.72, 5.43, 27.63], [-0.03, 2.45, 28.69], [-0.0, 5.45, 7.52], [-2.36, -1.36, 8.08], [-2.35, 4.08, 10.18], [-7.07, 1.36, 12.17], [-2.36, 6.8, 13.07], [-7.07, 1.36, 15.07], [-2.36, 6.8, 15.97], [-2.36, 4.08, 17.98], [-7.07, 1.36, 20.0], [-2.36, 6.8, 20.89], [-7.07, 1.36, 22.9], [-2.36, 6.8, 23.79], [-2.35, 4.1, 25.84], [-0.0, 5.43, 28.47], [-2.57, -1.22, 28.69], [-2.39, 1.33, 51.42], [-3.57, 3.37, 50.67], [-3.56, 3.37, 48.22], [-4.74, 1.33, 47.43], [-4.73, 1.34, 44.98], [-2.38, 1.34, 44.2], [-2.38, 1.34, 41.75], [-3.56, 3.38, 40.96], [-3.55, 3.38, 38.51], [-4.73, 1.34, 37.73], [-4.73, 1.36, 35.28], [-2.37, 1.34, 34.51], [-2.37, 1.34, 32.08], [-3.55, 3.33, 31.16], [-2.39, 1.33, 52.96], [-2.39, 5.41, 51.42], [-3.57, -0.71, 50.67], [-3.56, -0.71, 48.22], [-4.74, 5.42, 47.43], [-4.73, 5.42, 44.98], [-2.38, 5.42, 44.2], [-2.38, 5.42, 41.75], [-3.56, -0.7, 40.96], [-3.55, -0.7, 38.51], [-4.73, 5.42, 37.73], [-4.73, 5.42, 35.26], [-2.36, 5.4, 34.46], [-2.42, 5.39, 31.99], [-3.49, -0.67, 31.15], [-2.39, 5.41, 52.96], [-5.92, -0.71, 51.42], [-0.03, 5.41, 50.67], [-0.02, 5.42, 48.22], [-1.2, 3.37, 47.43], [-1.2, 3.38, 44.98], [-5.91, -0.7, 44.2], [-5.91, -0.7, 41.75], [-0.02, 5.42, 40.96], [-0.02, 5.42, 38.51], [-1.2, 3.38, 37.73], [-1.17, 3.37, 35.28], [-5.89, -0.68, 34.46], [-5.85, -0.73, 31.99], [-0.01, 5.42, 31.21], [-5.93, -0.71, 52.96], [-5.92, 3.37, 51.42], [-0.03, 1.33, 50.67], [-0.02, 1.33, 48.22], [-1.2, 7.46, 47.43], [-1.2, 7.46, 44.98], [-5.91, 3.38, 44.2], [-5.91, 3.38, 41.75], [-0.02, 1.34, 40.96], [-0.02, 1.34, 38.51], [-1.2, 7.46, 37.73], [-1.21, 7.45, 35.28], [-5.93, 3.39, 34.46], [-5.91, 3.45, 31.99], [-0.06, 1.38, 31.15], [-5.93, 3.37, 52.96]], "relaxed_positions_A": [[-2.36, 1.36, 7.52], [-4.72, 2.72, 8.08], [-4.71, 0.0, 10.18], [-2.36, 1.36, 12.17], [-4.71, 2.72, 13.07], [-2.36, 1.36, 15.07], [-4.71, 2.72, 15.97], [-4.71, 0.0, 17.98], [-2.36, 1.36, 20.0], [-4.71, 2.72, 20.89], [-2.36, 1.36, 22.9], [-4.71, 2.72, 23.79], [-4.75, -0.0, 25.81], [-2.37, 1.34, 27.6], [-4.53, 2.8, 28.66], [-4.72, -2.72, 7.52], [-0.0, 2.72, 8.08], [-7.07, -4.08, 10.18], [-4.71, -2.72, 12.17], [0.0, 2.72, 13.07], [-4.71, -2.72, 15.07], [0.0, 2.72, 15.97], [0.0, 0.0, 17.98], [-4.71, -2.72, 20.0], [0.0, 2.72, 20.89], [-4.71, -2.72, 22.9], [0.0, 2.72, 23.79], [-7.06, 4.06, 25.82], [-4.71, 5.45, 27.71], [-0.03, 2.5, 28.67], [-0.0, 5.45, 7.52], [-2.36, -1.36, 8.08], [-2.35, 4.08, 10.18], [-7.07, 1.36, 12.17], [-2.36, 6.8, 13.07], [-7.07, 1.36, 15.07], [-2.36, 6.8, 15.97], [-2.36, 4.08, 17.98], [-7.07, 1.36, 20.0], [-2.36, 6.8, 20.89], [-7.07, 1.36, 22.9], [-2.36, 6.8, 23.79], [-2.34, 4.09, 25.82], [-0.01, 5.43, 28.38], [-2.52, -1.26, 28.68], [-2.38, 1.35, 51.34], [-3.56, 3.39, 50.59], [-3.55, 3.39, 48.14], [-4.73, 1.35, 47.36], [-4.73, 1.35, 44.9], [-2.37, 1.35, 44.12], [-2.37, 1.35, 41.67], [-3.55, 3.4, 40.89], [-3.55, 3.4, 38.43], [-4.73, 1.35, 37.65], [-4.73, 1.37, 35.19], [-2.38, 1.34, 34.44], [-2.35, 1.38, 31.98], [-3.55, 3.36, 31.1], [-2.38, 1.35, 52.88], [-2.38, 5.43, 51.34], [-3.56, -0.69, 50.59], [-3.55, -0.69, 48.14], [-4.73, 5.43, 47.36], [-4.73, 5.44, 44.9], [-2.37, 5.44, 44.12], [-2.37, 5.44, 41.67], [-3.55, -0.69, 40.89], [-3.55, -0.69, 38.43], [-4.73, 5.44, 37.65], [-4.72, 5.43, 35.18], [-2.37, 5.41, 34.38], [-2.39, 5.41, 31.9], [-3.51, -0.66, 31.15], [-2.38, 5.43, 52.88], [-5.91, -0.69, 51.34], [-0.02, 5.43, 50.59], [-0.01, 5.43, 48.14], [-1.19, 3.39, 47.36], [-1.19, 3.4, 44.9], [-5.9, -0.69, 44.12], [-5.9, -0.69, 41.67], [-0.01, 5.44, 40.89], [-0.01, 5.44, 38.43], [-1.19, 3.4, 37.65], [-1.17, 3.39, 35.19], [-5.89, -0.69, 34.39], [-5.87, -0.7, 31.91], [0.01, 5.45, 31.14], [-5.92, -0.69, 52.88], [-5.91, 3.39, 51.34], [-0.02, 1.35, 50.59], [-0.01, 1.35, 48.14], [-1.19, 7.47, 47.36], [-1.19, 7.48, 44.9], [-5.9, 3.4, 44.12], [-5.9, 3.4, 41.67], [-0.01, 1.35, 40.89], [-0.01, 1.35, 38.43], [-1.19, 7.48, 37.65], [-1.21, 7.46, 35.19], [-5.93, 3.39, 34.4], [-5.89, 3.46, 31.93], [-0.04, 1.37, 31.11], [-5.92, 3.39, 52.88]], "largest_force_eV_per_A": 0.016}, "notes_on_the_results": {"warnings": ["The joined cell has next to no gap in r²SCAN, so the offsets depend on how the states there are filled."]}, "run_times": ["structure search with the learned potential PET-MAD and D3 (105 atoms): 185 s on 16 vCPUs (AMD EPYC).", "r²SCAN+rVV10 potentials and edges of a bulk crystal in our DFT code, 2 runs (2 to 5 atoms): 3 to 6 s each on 16 vCPUs (AMD EPYC).", "HSE06 band edges of a bulk crystal in our DFT code, 2 runs (2 to 5 atoms): 4 to 12 s each on 16 vCPUs (AMD EPYC).", "r²SCAN+rVV10 relaxation of a slab in our DFT code, 3 runs (45 to 105 atoms): 16 to 204 s each on 16 vCPUs (AMD EPYC).", "r²SCAN+rVV10 single point of a slab in our DFT code, 3 runs (45 to 105 atoms): 44 to 357 s each on 16 vCPUs (AMD EPYC, Intel Xeon)."]}